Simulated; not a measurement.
{"formula": "Pd3AuAl4", "space_group": "R3", "property": "Bader charges", "method": {"name": "r²SCAN, with Bader's analysis of the density", "program": "our DFT code", "known_error": "In our tests on over 100 crystals, our DFT code's and VASP's mean charges of an element differed by 0.01 e in the median, and by about 0.3 e at most, in perchlorates, where our DFT code's match a calculation with all the electrons."}, "notes": ["A Bader charge is not an oxidation state: in a salt it's usually smaller, and in an alloy it also counts how the atoms share the space.", "Our own script averages the atoms' charges, and gives any maximum of the density on a bond between two like atoms of a non-metal or metalloid to those atoms.", "Electrons between the atoms, as in an electride, count as an atom's unless the density has a maximum there.", "The values leave out spin–orbit coupling."], "structure": {"cell": {"a": 6.941, "c": 8.51}, "sites": [["Pd", "9b", 0.0337, 0.7645, 0], ["Au", "3a", 0, 0, 0.5344], ["Al", "3a", 0, 0, 0.2231], ["Al", "9b", 0.0996, 0.3996, 0.4402]], "relaxed_in": "r²SCAN", "starting_structure": "a guess, made by putting other elements into another crystal's structure, and relaxing or resizing it with learned potentials"}, "values": {"mean_charges_e": {"Pd": -1.77, "Au": -2.03, "Al": 1.83}, "mean_basin_volumes_Å3": {"Pd": 22.2, "Au": 24.9, "Al": 6.7}}, "ground_state": {"method": "r²SCAN", "program": "our DFT code", "energy_above_hull_meV_per_atom": 0, "magnetic_order": "none"}, "run_times": {"this_property": ["Our DFT code, r²SCAN single point with Bader charges (8 atoms, 686 k-points): 45 s on 4 vCPUs (AMD EPYC)."]}}